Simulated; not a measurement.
{"formula": "Cm2SiCl2", "space_group": "P-3m1", "property": "magnetic ground state among collinear orders", "method": {"name": "r²SCAN+rVV10", "program": "dft", "known_error": "On compounds of Ce, Yb and the actinides in our tests, it told rightly whether a magnet has a net moment or is an antiferromagnet in 29 of 41, and gave moments to 30 of 43 that have no magnetic order."}, "notes": ["The moments are spins alone, and a site's is that within a sphere whose radius is about 0.4 of its atom's shortest bond.", "The values with spin–orbit coupling rest on a further run, with no atom moved and the spins started along c. All the others leave it out.", "Nearly all the compounds of Cm from which the hull is built are copies of like elements' compounds, so a missing competing phase is likelier than usual."], "caution": "Some of these results are doubtful; see the notes after them.", "structure": {"cell": {"a": 4.166, "c": 9.077}, "sites": [["Cm", "2d", "1/3", "2/3", 0.1806], ["Si", "1a", 0, 0, 0], ["Cl", "2d", "1/3", "2/3", 0.6481]], "relaxed_in": "r²SCAN+rVV10", "starting_structure": "a guess, made by putting other elements into a known structure and scaling its cell"}, "values": {"magnetic_order": "antiferromagnetic", "kind_of_order_is_decided_in_this_method": true, "net_moment_μB_per_formula_unit": 0.0, "site_moments_μB": {"Cm": [6.76, -6.76]}, "with_spin_orbit": {"sizes_of_spin_moments_μB": {"Cm": 6.59}}, "without_it_on_the_same_k_points": {"sizes_of_spin_moments_μB": {"Cm": 6.76}}, "list_of_orders": [{"order": "the ground state's order (spins opposed in 1/3 of the Cm–Cm pairs at 4.07 Å and 1/3 at 6.31 Å)", "energy_meV_per_magnetic_atom": -3.5}, {"order": "spins opposed in 1/3 of the Cm–Cm pairs at 4.07 Å and 2/3 at 6.31 Å", "energy_meV_per_magnetic_atom": -3.1}, {"order": "parallel spins", "energy_meV_per_magnetic_atom": 0}, {"order": "spins opposed in none of the Cm–Cm pairs at 4.07 Å and all at 6.31 Å", "energy_meV_per_magnetic_atom": 0.2}, {"order": "spins opposed in all of the Cm–Cm pairs at 4.07 Å and all at 6.31 Å", "energy_meV_per_magnetic_atom": 0.6}]}, "ground_state": {"method": "r²SCAN+rVV10", "program": "dft", "energy_above_hull_meV_per_atom": 44}, "notes_on_the_results": {"notes": ["By their coarse meshes of k-points, the list's energies can be several meV off.", "Spins are opposed in 1/3 of the Cm–Cm pairs at 4.07 Å and in 2/3 at 4.17 Å. The spins form (100) layers 1.2 to 2.4 Å apart, two up and two down.", "This is the lowest state found from 13 collinear starts. The list's distances and energies, per Cm, are from rougher runs with fewer k-points, on the structure relaxed from parallel spins. With the two compared states relaxed and with the full k-points, this state lies 3.8 meV per Cm below parallel spins. The list leaves out further states, from +0.6 up.", "In r²SCAN+rVV10, a gap as narrow as this crystal's is often half the real one, or less."]}}